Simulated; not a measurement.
{"material": "amorphous Ge₂₇Se₄₄.₅Te₂₈.₅", "family": "chalcogenide glasses", "design": {"Ge": 27, "As": 0, "Sb": 0, "Si": 0, "Ga": 0, "chalcogens": {"Se": 61, "Te": 39}}, "nominal_atomic_percent": {"Ge": 27, "Se": 44.53, "Te": 28.47}, "method": "One small cell of this glass, which a learned potential quenched from the melt. r²SCAN-D3 in the DFT code relaxed the atoms without spin, in a cell whose volume the potential had set, and HSE06 was run on the result. A gap lies between a cell's highest filled and lowest empty levels at Γ. The gap without tail states leaves about four orbitals per hundred atoms out of each band. The formation energy is from the elements' crystals, with no correction. The quench is many orders of magnitude faster than any real melt's, and the glass has no hydrogen or pores, so a deposited film may be denser or lighter. This composition may crystallise or unmix when it is really melted. In tests r²SCAN-D3 lowered the potential's resting cells by 20 to 75 meV/atom, so the potential's structures are approximate.", "check_against_measurements": "None of these values has been checked against measurements.", "atoms_in_the_cell": {"Ge": 22, "Se": 36, "Te": 23}, "shows_crystalline_order": false, "formation_energy_ev_per_atom": -0.085, "r2scan_gap_ev": 0.633, "r2scan_gap_without_tail_states_ev": 1.174, "hse06_gap_ev": 0.953, "hse06_gap_without_tail_states_ev": 1.62, "relaxation": {"converged": true, "steps": 17, "energy_change_ev": -2.41, "largest_force_left_ev_per_angstrom": 0.048}, "structure_from_the_learned_potential": {"cubic_cell_side_angstrom": 13.971, "positions_angstrom": {"Ge": [[2.55, 2.488, 10.725], [10.928, 7.68, 6.985], [2.641, 5.839, 9.49], [0.632, 4.905, 4.464], [5.612, 12.791, 9.52], [13.298, 1.458, 3.804], [12.273, 0.316, 11.021], [1.555, 13.725, 11.946], [13.522, 1.29, 0.676], [7.091, 11.787, 6.47], [2.391, 3.42, 2.371], [8.988, 9.629, 1.876], [8.72, 5.576, 7.492], [10.108, 3.156, 10.078], [9.418, 13.321, 8.814], [10.973, 7.485, 13.372], [0.525, 7.333, 7.175], [11.606, 3.965, 12.754], [6.638, 0.55, 12.282], [5.027, 11.883, 4.171], [7.511, 7.179, 13.573], [7.404, 12.951, 1.585]], "Se": [[0.06, 7.17, 4.87], [5.979, 13.638, 5.476], [8.849, 7.872, 8.121], [0.558, 4.902, 2.09], [3.7, 13.685, 8.445], [0.658, 0.991, 10.048], [8.07, 4.053, 9.226], [4.883, 5.383, 8.815], [7.379, 0.475, 9.599], [9.823, 2.411, 12.362], [6.392, 10.805, 8.523], [1.425, 1.126, 2.36], [9.133, 7.987, 3.625], [11.104, 5.43, 0.607], [13.147, 3.234, 5.379], [10.919, 5.33, 6.622], [2.151, 4.699, 11.488], [13.709, 13.187, 13.468], [12.714, 8.376, 8.379], [7.166, 5.473, 5.672], [13.797, 3.054, 13.114], [9.143, 7.458, 11.883], [11.653, 1.606, 2.078], [2.487, 11.63, 11.433], [9.028, 11.84, 2.913], [11.747, 4.842, 10.531], [6.39, 10.088, 4.933], [0.961, 5.128, 7.966], [3.15, 1.34, 12.729], [11.051, 9.53, 0.656], [5.119, 12.216, 1.82], [9.372, 12.465, 6.579], [10.994, 1.269, 8.743], [6.985, 9.261, 0.642], [5.567, 6.431, 12.363], [7.888, 5.45, 1.196]], "Te": [[0.35, 9.198, 13.932], [2.562, 11.781, 5.029], [2.447, 8.36, 10.166], [6.026, 7.364, 10.042], [12.828, 11.817, 2.836], [2.593, 8.888, 7.482], [12.92, 13.235, 5.147], [3.068, 4.043, 4.813], [13.169, 7.589, 11.986], [1.472, 10.547, 2.831], [8.227, 12.553, 13.107], [5.553, 5.694, 2.28], [8.841, 2.108, 4.059], [5.059, 12.131, 12.007], [2.897, 8.134, 13.791], [6.75, 2.957, 5.687], [4.183, 2.258, 8.714], [10.138, 11.272, 10.276], [10.947, 9.217, 4.884], [3.433, 8.202, 2.509], [7.386, 1.591, 1.798], [12.737, 11.864, 9.899], [4.296, 3.817, 0.68]]}}, "structure_relaxed_by_dft": {"cubic_cell_side_angstrom": 13.971, "positions_angstrom": {"Ge": [[2.251, 3.123, 10.452], [10.606, 7.445, 7.137], [2.689, 6.424, 9.515], [0.526, 4.707, 4.452], [5.441, 13.108, 9.38], [13.382, 1.236, 3.779], [12.134, 13.967, 11.089], [1.551, 13.943, 11.684], [13.764, 1.23, 0.55], [6.967, 11.872, 6.239], [2.499, 3.454, 2.477], [9.209, 9.531, 1.865], [8.452, 5.383, 7.785], [10.049, 3.09, 10.338], [9.107, 13.245, 8.884], [11.29, 7.494, 13.334], [0.224, 7.295, 7.07], [11.692, 3.977, 12.856], [6.578, 0.765, 12.175], [5.071, 11.575, 3.813], [7.816, 6.913, 13.652], [7.514, 12.89, 1.422]], "Se": [[13.345, 6.723, 4.906], [5.765, 13.518, 5.039], [8.555, 7.705, 8.303], [0.588, 4.763, 2.075], [3.723, 0.436, 8.407], [0.235, 0.588, 9.842], [7.98, 4.071, 9.726], [5.028, 6.422, 8.811], [7.241, 0.74, 9.566], [9.789, 2.525, 12.641], [6.009, 11.107, 8.287], [1.512, 1.133, 2.352], [9.511, 7.859, 3.547], [11.378, 5.499, 0.705], [13.038, 2.989, 5.292], [10.594, 5.059, 6.837], [2.654, 5.312, 11.571], [0.142, 13.118, 13.475], [12.434, 8.07, 8.507], [6.822, 5.126, 6.074], [13.886, 2.997, 12.976], [9.404, 7.192, 11.927], [11.859, 1.282, 1.924], [2.612, 11.932, 11.061], [9.254, 11.803, 2.647], [11.882, 4.613, 10.542], [6.543, 9.987, 4.822], [1.238, 5.306, 7.943], [2.993, 1.672, 12.437], [11.165, 9.572, 0.523], [5.297, 11.965, 1.508], [9.118, 12.864, 6.524], [10.79, 1.109, 8.994], [7.213, 9.008, 0.703], [5.772, 6.251, 12.654], [8.198, 5.224, 1.366]], "Te": [[0.777, 9.424, 13.832], [2.63, 11.888, 4.494], [2.022, 8.899, 9.687], [5.699, 7.909, 10.722], [12.764, 11.427, 3.181], [1.883, 9.245, 6.858], [13.063, 13.149, 5.265], [2.982, 3.973, 4.969], [13.412, 7.874, 11.914], [1.346, 9.579, 3.606], [8.207, 12.719, 12.845], [5.828, 5.415, 2.344], [8.932, 2.215, 4.046], [5.067, 12.238, 11.859], [3.329, 8.588, 0.18], [6.919, 2.611, 5.877], [4.596, 2.779, 8.94], [9.731, 10.999, 10.076], [10.995, 9.133, 5.207], [3.6, 7.953, 2.89], [7.607, 1.524, 1.772], [12.338, 11.736, 9.651], [4.34, 3.693, 0.705]]}}, "run_times": ["a learned potential's quench at 0.5 K/ps in LAMMPS, 4 melts to a run, 4 runs (400 atoms): 4,336 to 6,360 s each on 4 vCPUs (AMD EPYC).", "a learned potential's quench of 6 small cells in LAMMPS (81 atoms): 236 s on 4 vCPUs (AMD EPYC).", "r²SCAN-D3 relaxation, 6 runs (80 to 81 atoms): 302 to 842 s each on 16 vCPUs (AMD EPYC, Intel Xeon).", "r²SCAN-D3 single point, 6 runs (80 to 81 atoms): 10 to 39 s each on 16 vCPUs (AMD EPYC, Intel Xeon).", "HSE06 single point, 6 runs (80 to 81 atoms): 30 to 86 s each on 16 vCPUs (AMD EPYC, Intel Xeon)."]}